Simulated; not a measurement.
{"property": "nucleation of a metal on a surface: a small cluster", "metal": "Mo", "atoms": 3, "substrate": "Si(110), with one H on each top Si atom", "series": ["Mo clusters on Si(110), with one H on each top Si atom, by the number of atoms", "Clusters of 3 atoms on Si(110), with one H on each top Si atom, by the metal", "Clusters of 3 Mo atoms, by the substrate"], "slab": "The slab was cut from the bulk crystal, with 5 atomic layers and an H-capped back. The lowest layer and its H are held. Its cell has 84 atoms.", "method": "Plane-wave PAW DFT, with a dipole correction, a 2×2 k-mesh shifted off Γ and 0.03 eV of Gaussian smearing, from which the energies are extrapolated to none. r²SCAN+rVV10 (cutoff 510 eV) chose the structures. PBEsol (510 eV) and rev-vdW-DF2 (510 eV) relaxed those again wherever they give a value, with no wider search. All are on r²SCAN+rVV10's lattice. In the DFT code each final energy had a search for lower electronic states with collinear spins, which doesn't try every magnetic order. There is no spin–orbit, zero-point or thermal term, and no vibrations were calculated. The free atom is in each method's lowest state, which needn't be the real atom's.", "search": "The learned potentials PET-MAD-S v1.6.0 and PET-OMat-S v1.0.0 (with D3) and a third one relaxed 530 random, grown and altered starts, and any that split or came within 4.3 Å of its periodic image was dropped. r²SCAN+rVV10 at 450 eV on a 1×1 k-mesh shifted off Γ began to relax 8 of their low structures, and went on with 1, of which 1 had the full settings. A potential also chose some of the relaxations' steps, but every structure here ends on DFT's own forces (at most 0.06 eV/Å, or 0.08 in the other relaxed methods).", "definitions": "On the learned potentials most of this metal's clusters break bonds of this surface, so flat and heaped ones aren't compared. The energies are of the lowest structure that was met by relaxing clusters onto the surface, and include any reaction, so the binding against free atoms is only a lower bound. A positive binding is a gain.", "known_errors": "This method missed our own marks against measurements. In r²SCAN+rVV10, dimers' binding on metals had a median error of 47% (0.09 eV; always guessing the measured median gives 34%), too strong in 6 of 14, with the right sign in 10 of 11 changes over 0.1 eV. Lone atoms' binding, nearly all on metals, had a median error of 26% (0.53 eV; always guessing the measured median gives 15%), too strong in 21 of 26, with the right sign in 48 of 62 changes over 0.1 eV. Whether the flat cluster of six is the lower gave the observed wetting in 50 of 59 pairs, and wrongly said 'wets' in 9 and 'does not wet' in 0, while guessing that metals alone are wetted gets 50. No nitride, silica or passivated face was among these. A search of twice the effort from another seed, on 5 random pairs of this sort, ended over 0.1 eV lower for 3 of 10 structures and as much higher for 1 (by at most 0.6 eV, or 4% of that one's binding against free atoms).", "doubts": ["Some of these results are doubtful; see the notes after them."], "energies_eV": {"energy per atom over the bulk metal": {"r²SCAN+rVV10": 2.27, "PBEsol": 2.02, "rev-vdW-DF2": 2.19}, "binding per atom, against free atoms": {"r²SCAN+rVV10": 3.72, "PBEsol": 5.09, "rev-vdW-DF2": 4.57}}, "structures_in_r²SCAN+rVV10": {"surface_cell_ang": [[11.53, 0.0], [0.0, 10.87]], "lowest": {"shape": "planar", "distances_between_neighbours_ang": [2.27, 2.35, 2.8], "each_atom's_nearest_in_the_slab_ang": ["H 1.95, H 1.97, Si 2.46", "H 1.71, H 1.80, Si 2.43, Si 2.59", "H 1.78, Si 2.53, Si 2.54, Si 2.58, Si 2.60, Si 2.72, Si 2.85, Si 2.88"], "heights_over_the_clean_slab's_highest_atom_but_H_ang": [1.97, 1.04, 0.05], "slab_bonds_parted": {"H–Si": 3, "Si–Si": 1}, "largest_move_of_a_slab_atom_but_H_ang": 0.78, "atoms'_Hirshfeld_moments_muB": [0.0, 0.0, 0.0], "moment_of_the_cell_muB": 0.0, "highest_filled_and_lowest_empty_level_on_the_mesh_from_the_vacuum_eV": [-4.45, -3.54], "binding_within_the_cluster_lifted_off_and_frozen_eV": 3.97, "binding_of_that_frozen_cluster_to_the_slab_eV": 7.19, "distance_to_its_periodic_image_ang": 9.1, "atoms_from_its_middle_ang": ["Mo -0.51 -0.58 0.95", "Mo 1.51 -0.09 0.02", "Mo -1.00 0.68 -0.97"], "nearest_slab_atoms_ang": ["H 1.79 1.29 0.98", "H -2.16 0.22 0.30", "H 1.31 -0.72 1.69", "Si 1.16 2.10 -0.98", "Si -0.81 -2.04 -1.01", "Si -2.73 2.42 -0.34", "Si -0.89 -0.72 -3.09", "Si 3.01 -2.01 -0.89", "Si -2.78 0.68 -2.87", "Si 1.06 0.67 -2.93", "Si -0.79 3.55 -0.91", "Si 2.98 -0.74 -2.87", "H -2.84 2.51 1.15"]}}, "lone_adatom": {"in_r²SCAN+rVV10": {"each_atom's_nearest_in_the_slab_ang": ["H 1.71, H 1.86, H 1.87, Si 2.36, Si 2.38, Si 2.53, Si 2.71"], "heights_over_the_clean_slab's_highest_atom_but_H_ang": [0.09], "slab_bonds_parted": {"H–Si": 1}, "largest_move_of_a_slab_atom_but_H_ang": 0.16, "atoms'_Hirshfeld_moments_muB": [0.0], "moment_of_the_cell_muB": 0.0, "highest_filled_and_lowest_empty_level_on_the_mesh_from_the_vacuum_eV": [-4.54, -3.66]}}, "free_atom's_unpaired_electrons": {"r²SCAN+rVV10": 6.0, "PBEsol": 6.0, "rev-vdW-DF2": 6.0, "HSE06+D3(BJ)": 6.0}, "bulk_metal_cohesive_energy_eV": {"r²SCAN+rVV10": 5.99, "PBEsol": 7.12, "rev-vdW-DF2": 6.76}, "clean_slab_in_r²SCAN+rVV10": {"band_edges_from_the_vacuum_on_a_2x2_mesh_through_Gamma_eV": [-4.82, -3.58]}, "other_runs": "Those of the lone adatom, the clean slab and the other references are in this pair's record of two atoms, and each smaller cluster's in its own.", "notes_on_the_results": {"doubts": ["Where a surface reacts, a wider search often finds a lower lone adatom, and this one has had none. So no binding of a lone adatom, or against one, is given.", "On the learned potentials, bonds of the slab parted under 100% of the clusters of four that were let down on it. Such structures are many, so a lower one may well have been missed, for the lone adatom too."]}, "run_times": ["relaxations with a learned potential, and not DFT, 2 runs (87 atoms): 14 to 25 s each on one shared H100.", "search for a cluster's structures on the learned potential PET-MAD-S v1.6.0 (87 atoms): 1,081 s on 8 vCPUs (AMD EPYC).", "search for a cluster's structures on the learned potential PET-OMat-S v1.0.0 (87 atoms): 861 s on 8 vCPUs (AMD EPYC).", "r²SCAN+rVV10 points of a first look at a cluster, in the DFT code, 6 runs (87 atoms): 140 to 545 s each on 8 vCPUs (AMD EPYC, AMD EPYC 9755, Intel Xeon).", "r²SCAN+rVV10 points of a first look at a cluster (first steps chosen on PET-MAD-S v1.6.0, corrected to them), in the DFT code (87 atoms): 170 s on 8 vCPUs (AMD EPYC).", "r²SCAN+rVV10 points of a first look at a cluster (first steps chosen on PET-OMat-S v1.0.0, corrected to them), in the DFT code (87 atoms): 198 s on 8 vCPUs (AMD EPYC 9755).", "r²SCAN+rVV10 points that relax a cluster, in the DFT code (87 atoms): 90 s on 8 vCPUs (Intel Xeon).", "r²SCAN+rVV10 points that relax a cluster, with the search for lower states, in the DFT code (87 atoms): 288 s on 16 vCPUs (Intel Xeon).", "PBEsol points that relax a cluster, with the search for lower states, in the DFT code (87 atoms): 86 s on 16 vCPUs (AMD EPYC).", "rev-vdW-DF2 points that relax a cluster, with the search for lower states, in the DFT code (87 atoms): 197 s on 16 vCPUs (AMD EPYC 9755).", "r²SCAN+rVV10 single points of a cluster lifted off its slab, with the search for lower states, in the DFT code (3 atoms): 334 s on 8 vCPUs (Intel Xeon)."]}